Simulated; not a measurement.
{"series": "Selective deposition: CoCp₂ [bis(cyclopentadienyl)cobalt] on a layer of aniline on each surface", "what_changes": "the surface", "about": "These values are gathered from the members' own records, and the series may have further members that aren't given here. A pair of members is compared in the methods that have both. The methods disagree on it if two put it in opposite orders, each by more than any stated margin, and it's otherwise too close to tell if one is within that margin. Signs are counted likewise. A percentage is null where the mean size is within the margin. Agreement between methods doesn't show that they're right.", "quantities": [{"quantity": "the whole precursor's adsorption energy on the full layer, in eV", "methods_and_checks": ["Plane-wave PAW DFT on slabs in the DFT code. Learned potentials proposed the structures, r²SCAN+rVV10 converged them, and any other method is a single point on those. Energies have no zero-point terms. Each member has the fastest of its searched reactions, by transition-state theory at 250 °C and 10 Pa, so the sort can change along the series. A product can fall back until its by-product leaves, or until a further step uses it up, which is assumed to take a second. An H atom that splits off an arriving molecule on a metal is assumed not to return. The layer is one packing in a small periodic cell, on an ideal slab, and a missing molecule repeats in every cell. A real layer has a range of gaps, and boundaries and dirt, and can spread aside to make room. A co-reactant can also change it, as by hydrolysing a silane's remaining ligands. So these numbers don't say whether a real film grows. No barrier in a layer has been checked against a measurement. Forty cases on layers were searched again, from another seed and with twice the effort. In r²SCAN+rVV10, 76 bound states moved by 0.06 eV on average (5% of the binding), and three were lower by 0.2 to 0.9 eV. 126 reactions' tops moved by 0.15 eV (13% of their mean distance from the gas's level): 12 were lower by 0.2 to 1.3 eV, and 14 higher by 0.2 to 1.0. So the fastest rate at 250 °C moved over a hundredfold on 17 of 75 faces. Both searches share their potentials and their rules for sites, and can miss the same path. These are calculated steps on ideal slabs, and no forecast of whether or where a film grows, even where the methods agree. A rule that we built on such steps called 22 of 50 published cases of selective deposition rightly (44%), where always saying “no selectivity” gets 25."], "members": [{"member": "bare Co(0001)", "r²SCAN+rVV10": -0.73, "rev-vdW-DF2": -0.93, "optB88-vdW": -1.15}, {"member": "bare Ru(0001)", "r²SCAN+rVV10": -1.0, "rev-vdW-DF2": -0.96, "optB88-vdW": -1.13}]}, {"quantity": "the energy of the fastest reaction's top on the full layer, from the reactants, in eV", "methods_and_checks": ["Plane-wave PAW DFT on slabs in the DFT code. Learned potentials proposed the structures, r²SCAN+rVV10 converged them, and any other method is a single point on those. Energies have no zero-point terms. Each member has the fastest of its searched reactions, by transition-state theory at 250 °C and 10 Pa, so the sort can change along the series. A product can fall back until its by-product leaves, or until a further step uses it up, which is assumed to take a second. An H atom that splits off an arriving molecule on a metal is assumed not to return. The layer is one packing in a small periodic cell, on an ideal slab, and a missing molecule repeats in every cell. A real layer has a range of gaps, and boundaries and dirt, and can spread aside to make room. A co-reactant can also change it, as by hydrolysing a silane's remaining ligands. So these numbers don't say whether a real film grows. No barrier in a layer has been checked against a measurement. Forty cases on layers were searched again, from another seed and with twice the effort. In r²SCAN+rVV10, 76 bound states moved by 0.06 eV on average (5% of the binding), and three were lower by 0.2 to 0.9 eV. 126 reactions' tops moved by 0.15 eV (13% of their mean distance from the gas's level): 12 were lower by 0.2 to 1.3 eV, and 14 higher by 0.2 to 1.0. So the fastest rate at 250 °C moved over a hundredfold on 17 of 75 faces. Both searches share their potentials and their rules for sites, and can miss the same path. These are calculated steps on ideal slabs, and no forecast of whether or where a film grows, even where the methods agree. A rule that we built on such steps called 22 of 50 published cases of selective deposition rightly (44%), where always saying “no selectivity” gets 25."], "members": [{"member": "bare Co(0001)", "note": "CoCp₂ → C₁₀H₉Co* + H*, by C–H scission. Somewhere on its path inhibitors have moved across the face, with no barrier calculated for that.", "r²SCAN+rVV10": 0.27, "rev-vdW-DF2": 0.01, "optB88-vdW": -0.1}, {"member": "bare Ru(0001)", "note": "CoCp₂ → C₁₀H₉Co* + H*, by C–H scission.", "r²SCAN+rVV10": -0.78, "rev-vdW-DF2": -0.72, "optB88-vdW": -0.75}]}, {"quantity": "the whole precursor's adsorption energy on the layer with one molecule missing, in eV", "methods_and_checks": ["Plane-wave PAW DFT on slabs in the DFT code. Learned potentials proposed the structures, r²SCAN+rVV10 converged them, and any other method is a single point on those. Energies have no zero-point terms. Each member has the fastest of its searched reactions, by transition-state theory at 250 °C and 10 Pa, so the sort can change along the series. A product can fall back until its by-product leaves, or until a further step uses it up, which is assumed to take a second. An H atom that splits off an arriving molecule on a metal is assumed not to return. The layer is one packing in a small periodic cell, on an ideal slab, and a missing molecule repeats in every cell. A real layer has a range of gaps, and boundaries and dirt, and can spread aside to make room. A co-reactant can also change it, as by hydrolysing a silane's remaining ligands. So these numbers don't say whether a real film grows. No barrier in a layer has been checked against a measurement. Forty cases on layers were searched again, from another seed and with twice the effort. In r²SCAN+rVV10, 76 bound states moved by 0.06 eV on average (5% of the binding), and three were lower by 0.2 to 0.9 eV. 126 reactions' tops moved by 0.15 eV (13% of their mean distance from the gas's level): 12 were lower by 0.2 to 1.3 eV, and 14 higher by 0.2 to 1.0. So the fastest rate at 250 °C moved over a hundredfold on 17 of 75 faces. Both searches share their potentials and their rules for sites, and can miss the same path. These are calculated steps on ideal slabs, and no forecast of whether or where a film grows, even where the methods agree. A rule that we built on such steps called 22 of 50 published cases of selective deposition rightly (44%), where always saying “no selectivity” gets 25."], "members": [{"member": "bare Co(0001)", "r²SCAN+rVV10": -1.02, "rev-vdW-DF2": -1.03, "optB88-vdW": -1.18}, {"member": "bare Ru(0001)", "r²SCAN+rVV10": -1.57, "rev-vdW-DF2": -1.31, "optB88-vdW": -1.25}]}, {"quantity": "the energy of the fastest reaction's top on the layer with one molecule missing, from the reactants, in eV", "methods_and_checks": ["Plane-wave PAW DFT on slabs in the DFT code. Learned potentials proposed the structures, r²SCAN+rVV10 converged them, and any other method is a single point on those. Energies have no zero-point terms. Each member has the fastest of its searched reactions, by transition-state theory at 250 °C and 10 Pa, so the sort can change along the series. A product can fall back until its by-product leaves, or until a further step uses it up, which is assumed to take a second. An H atom that splits off an arriving molecule on a metal is assumed not to return. The layer is one packing in a small periodic cell, on an ideal slab, and a missing molecule repeats in every cell. A real layer has a range of gaps, and boundaries and dirt, and can spread aside to make room. A co-reactant can also change it, as by hydrolysing a silane's remaining ligands. So these numbers don't say whether a real film grows. No barrier in a layer has been checked against a measurement. Forty cases on layers were searched again, from another seed and with twice the effort. In r²SCAN+rVV10, 76 bound states moved by 0.06 eV on average (5% of the binding), and three were lower by 0.2 to 0.9 eV. 126 reactions' tops moved by 0.15 eV (13% of their mean distance from the gas's level): 12 were lower by 0.2 to 1.3 eV, and 14 higher by 0.2 to 1.0. So the fastest rate at 250 °C moved over a hundredfold on 17 of 75 faces. Both searches share their potentials and their rules for sites, and can miss the same path. These are calculated steps on ideal slabs, and no forecast of whether or where a film grows, even where the methods agree. A rule that we built on such steps called 22 of 50 published cases of selective deposition rightly (44%), where always saying “no selectivity” gets 25."], "members": [{"member": "bare Co(0001)", "note": "CoCp₂ → C₁₀H₉Co* + H*, by C–H scission.", "r²SCAN+rVV10": -0.66, "rev-vdW-DF2": -0.8, "optB88-vdW": -0.83}, {"member": "bare Ru(0001)", "note": "CoCp₂ → C₁₀H₉Co* + H*, by C–H scission.", "r²SCAN+rVV10": -1.23, "rev-vdW-DF2": -1.07, "optB88-vdW": -1.0}]}]}